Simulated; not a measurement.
{"material": "amorphous Si₈₇Sr₁₃ oxynitride with 22% N", "family": "silicate, aluminate and oxynitride glasses", "design": {"Al": 0, "Mg": 0, "Sr": 13, "La": 0, "Y": 0, "Sc": 0, "Ta": 0, "Ti": 0, "nitrogen": 22}, "nominal_atomic_percent": {"Si": 32.41, "Sr": 4.84, "O": 48.95, "N": 13.8}, "method": "One small cell of this glass, which a learned potential quenched from the melt. r²SCAN in the DFT code relaxed the atoms without spin, in a cell whose volume the potential had set, and HSE06 was run on the result. A gap lies between a cell's highest filled and lowest empty levels at Γ, so tail and defect states count. The formation energy is from the elements' crystals and O₂ and N₂ molecules, with no correction. The quench is many orders of magnitude faster than any real melt's, and the glass has no hydrogen or pores, so a deposited film may be denser or lighter. This composition may crystallise, unmix or lose nitrogen when it is really melted.", "check_against_measurements": "None of these values has been checked against measurements.", "atoms_in_the_cell": {"N": 12, "O": 40, "Si": 27, "Sr": 4}, "shows_crystalline_order": false, "formation_energy_ev_per_atom": -2.465, "r2scan_gap_ev": 3.492, "hse06_gap_ev": 4.4, "relaxation": {"converged": true, "steps": 7, "energy_change_ev": -0.146, "largest_force_left_ev_per_angstrom": 0.039}, "structure_from_the_learned_potential": {"cubic_cell_side_angstrom": 10.496, "positions_angstrom": {"N": [[5.546, 5.16, 0.797], [0.423, 1.228, 6.096], [0.966, 2.1, 8.824], [4.429, 1.68, 5.079], [10.239, 3.86, 2.496], [1.613, 2.813, 4.113], [10.012, 0.914, 0.475], [7.89, 7.366, 8.357], [4.128, 3.149, 2.717], [0.054, 0.817, 3.275], [5.581, 7.707, 9.968], [8.325, 7.235, 5.456]], "O": [[5.632, 5.774, 7.928], [0.282, 6.65, 1.821], [1.947, 9.826, 4.706], [1.216, 4.779, 0.446], [3.283, 6.286, 10.41], [5.76, 10.43, 9.269], [1.086, 3.776, 6.645], [8.253, 4.948, 0.444], [7.861, 2.701, 3.186], [3.322, 8.993, 8.981], [4.59, 7.282, 1.984], [6.85, 3.72, 9.043], [10.194, 6.92, 6.975], [6.183, 2.866, 0.797], [3.578, 4.284, 5.206], [2.242, 4.662, 8.601], [5.762, 3.535, 6.624], [10.003, 9.298, 5.334], [8.11, 5.302, 3.575], [9.055, 0.7, 8.063], [2.208, 5.103, 2.905], [3.414, 0.429, 2.83], [0.721, 6.981, 4.621], [5.737, 6.465, 4.481], [7.682, 0.533, 4.772], [8.094, 0.259, 2.116], [8.017, 4.994, 7.028], [6.991, 7.779, 3.019], [5.446, 8.421, 7.587], [0.933, 9.918, 8.203], [1.57, 2.298, 1.332], [3.58, 3.596, 0.071], [9.586, 3.506, 5.029], [5.864, 1.034, 2.805], [2.126, 0.265, 10.419], [2.142, 8.629, 2.372], [3.376, 2.701, 7.374], [10.008, 8.995, 1.838], [1.152, 8.302, 10.397], [4.293, 8.706, 4.005]], "Si": [[4.329, 2.967, 6.044], [2.925, 3.862, 3.73], [0.711, 2.363, 2.711], [0.883, 8.148, 1.515], [1.938, 3.182, 7.93], [4.76, 3.631, 1.212], [0.129, 0.844, 7.809], [6.24, 7.22, 8.426], [2.96, 9.527, 3.472], [2.608, 4.842, 10.171], [6.879, 4.279, 0.13], [0.513, 2.823, 5.45], [0.822, 5.106, 1.981], [7.38, 6.61, 4.198], [5.324, 7.631, 3.359], [1.011, 1.472, 0.009], [9.71, 0.132, 1.905], [8.906, 3.863, 3.573], [1.861, 9.479, 9.479], [10.04, 7.643, 5.411], [4.759, 6.636, 0.513], [0.481, 0.045, 4.829], [4.473, 1.546, 3.453], [7.373, 1.126, 3.351], [8.569, 6.551, 7.078], [6.585, 4.471, 7.619], [4.934, 9.111, 9.054]], "Sr": [[7.529, 9.852, 6.702], [8.351, 7.29, 0.608], [2.147, 6.131, 6.382], [7.623, 1.203, 10.056]]}}, "structure_relaxed_by_dft": {"cubic_cell_side_angstrom": 10.496, "positions_angstrom": {"N": [[5.543, 5.187, 0.803], [0.436, 1.21, 6.111], [0.969, 2.08, 8.832], [4.515, 1.644, 5.093], [10.248, 3.862, 2.505], [1.628, 2.795, 4.124], [10.027, 0.867, 0.446], [7.857, 7.381, 8.369], [4.166, 3.126, 2.734], [0.055, 0.819, 3.266], [5.575, 7.734, 9.976], [8.293, 7.255, 5.44]], "O": [[5.609, 5.772, 7.955], [0.328, 6.647, 1.836], [1.954, 9.829, 4.709], [1.214, 4.778, 0.437], [3.285, 6.285, 10.403], [5.765, 10.458, 9.204], [1.068, 3.769, 6.653], [8.248, 5.012, 0.446], [7.885, 2.677, 3.153], [3.309, 9.002, 8.985], [4.539, 7.303, 1.98], [6.873, 3.762, 9.06], [10.156, 6.953, 6.967], [6.214, 2.907, 0.802], [3.576, 4.27, 5.203], [2.255, 4.642, 8.604], [5.755, 3.525, 6.648], [10.015, 9.294, 5.323], [8.086, 5.27, 3.613], [9.038, 0.698, 8.06], [2.243, 5.061, 2.875], [3.445, 0.438, 2.846], [0.678, 6.949, 4.619], [5.717, 6.462, 4.483], [7.728, 0.505, 4.727], [8.11, 0.233, 2.079], [7.971, 5.03, 6.997], [6.971, 7.726, 2.974], [5.421, 8.415, 7.595], [0.91, 9.916, 8.244], [1.56, 2.301, 1.344], [3.594, 3.612, 0.096], [9.588, 3.454, 5.014], [5.893, 1.006, 2.785], [2.169, 0.293, 10.426], [2.166, 8.648, 2.386], [3.352, 2.673, 7.348], [10.023, 8.98, 1.885], [1.16, 8.339, 10.431], [4.31, 8.702, 4.023]], "Si": [[4.338, 2.937, 6.047], [2.946, 3.827, 3.729], [0.715, 2.355, 2.729], [0.901, 8.152, 1.544], [1.932, 3.165, 7.933], [4.783, 3.647, 1.233], [0.115, 0.833, 7.819], [6.206, 7.216, 8.427], [2.978, 9.546, 3.486], [2.615, 4.836, 10.173], [6.88, 4.325, 0.14], [0.518, 2.801, 5.459], [0.833, 5.092, 1.983], [7.36, 6.595, 4.189], [5.309, 7.611, 3.346], [1.025, 1.467, 0.02], [9.724, 0.121, 1.892], [8.904, 3.846, 3.57], [1.863, 9.509, 9.504], [10.013, 7.655, 5.402], [4.755, 6.651, 0.512], [0.481, 0.043, 4.83], [4.529, 1.533, 3.464], [7.413, 1.101, 3.323], [8.536, 6.578, 7.077], [6.566, 4.477, 7.632], [4.924, 9.142, 9.039]], "Sr": [[7.386, 9.982, 6.703], [8.33, 7.335, 0.55], [2.093, 6.102, 6.327], [7.643, 1.222, 10.054]]}}, "run_times": ["a learned potential's quench at 7 K/ps in LAMMPS, 4 melts to a run, 4 runs (395 to 405 atoms): 3,118 to 4,052 s each on 4 vCPUs (AMD EPYC, Intel Xeon).", "a learned potential's quench of 6 small cells in LAMMPS (83 atoms): 206 s on 4 vCPUs (AMD EPYC).", "r²SCAN relaxation, 6 runs (78 to 83 atoms): 24 to 62 s each on 16 vCPUs (AMD EPYC, Intel Xeon).", "r²SCAN single point, 6 runs (78 to 83 atoms): 6 to 9 s each on 16 vCPUs (AMD EPYC, Intel Xeon).", "HSE06 single point, 6 runs (78 to 83 atoms): 11 to 18 s each on 16 vCPUs (AMD EPYC)."]}